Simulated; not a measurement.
{"formula": "Ra2NiSb2", "space_group": "C2/m", "property": "orbital make-up of the electronic states", "method": {"name": "r²SCAN+rVV10, with Löwdin's projections of the states", "program": "our DFT code", "known_error": "In our tests on 61 crystals, our DFT code and VASP agreed within 0.05 eV on a centre and 1 point on a share nine times in ten, but another choice of orbitals often changes a share by 10 to 60% of itself, and typically moves a centre by 0.1 eV, or by 0.3 for an early metal's d and 0.7 for a metal's p."}, "notes": ["Our DFT code projects the states on free atoms' orbitals, made orthogonal by Löwdin's method, and our own script averages over energy, so counts and shares are approximate.", "A shell's centre is the mean energy of the middle 80% of its filled states, over all its element's atoms, and its marks are the means around their 10% and 90% points. Its count includes its share of the bonds, so a formally empty shell has one too.", "Energies are from the Fermi level, and states are counted down to −12 eV, or −17 for Sb 5s and Sb 5p. A shell may have gaps between its marks, so its centre is a mean and needn't be a level. Weight in a distant band can pull a mark far out, and the centre too.", "Densities of states are of both spins, and are converged to about 5%, except beside narrow peaks and in dips. Those at the Fermi level are averaged over about 0.1 eV, so beside a steep edge they take in its tail.", "The rest of the states lies in shells that aren't named, such as most elements' outer s, or in no orbital, as between the atoms. Most metals' empty p shells aren't projected on, so their neighbours' counts and shares take in part of that weight.", "The empty d shell of Ra is projected on for the shares, and not for the counts.", "The d shell of Ra is wide enough to take in part of the neighbours' states, so its weight at the Fermi level can be too high.", "These states are calculated without spin–orbit coupling, which would split Sb 5p.", "The remaining notes are on the crystal's structure and ground state.", "Nearly all the compounds of Ra from which the hull is built are copies of like elements' compounds, so a missing competing phase is likelier than usual."], "structure": {"cell": {"a": 12.963, "b": 4.474, "c": 12.41, "beta": 107.49}, "sites": [["Ra", "4i", 0.0875, 0, 0.4004], ["Ra", "4i", 0.3105, 0, 0.8687], ["Ni", "4i", 0.4285, 0, 0.1831], ["Sb", "4i", 0.0439, 0, 0.8982], ["Sb", "4i", 0.352, 0, 0.3449]], "relaxed_in": "r²SCAN+rVV10", "starting_structure": "a guess, made by putting other elements into a known structure and scaling its cell"}, "values": {"filled_shells": {"Ni 3d": {"electrons_per_atom": 9.0, "centre_eV": -1.15, "lower_mark_eV": -2.3, "upper_mark_eV": -0.4}, "Sb 5s": {"electrons_per_atom": 1.8, "centre_eV": -8.72, "lower_mark_eV": -10.5, "upper_mark_eV": -7.0}, "Sb 5p": {"electrons_per_atom": 4.4, "centre_eV": -1.99, "lower_mark_eV": -4.2, "upper_mark_eV": -0.4}}, "states_at_the_fermi_level_per_eV_per_atom": 0.66, "mean_states_per_eV_per_atom_in_ranges_from_the_fermi_level": {"−1.5 to 0 eV": 1.32, "−0.3 to 0 eV": 0.94, "0 to 0.3 eV": 0.31, "0 to 1.5 eV": 0.4}, "shares_at_the_fermi_level_percent": {"Ni 3d": 44, "Sb 5p": 34, "Ra 6d": 15, "Sb 5s": 1, "the rest": 5}, "states_at_the_fermi_level_per_eV_per_atom_of_its_element": {"Ra 6d": 0.25, "Ni 3d": 1.47, "Sb 5s": 0.017, "Sb 5p": 0.57}}, "ground_state": {"method": "r²SCAN+rVV10", "program": "our DFT code", "energy_above_hull_meV_per_atom": 110, "magnetic_order": "none"}, "notes_on_the_results": {"notes": ["Within 1.5 eV of the Fermi level the density of states, per eV and atom and averaged over about 0.1 eV, is highest (2.98) at −0.95 eV. It stays above half of that from −1.13 to −0.78 eV. Within 1.5 eV of the Fermi level it is lowest (0.18) at +0.30 eV."]}, "run_times": {"this_property": ["Our DFT code, r²SCAN+rVV10 single point with density of states, 2 runs (10 atoms, 9×9×9 k-mesh, 16×16×16 k-mesh for the density of states): 2.9 to 7.7 min each on 16 vCPUs.", "Of these, the runs added for the analysis of the shells (methods run: r²SCAN+rVV10) used 46 vCPU-minutes.", "Of these, the runs added for the analysis of the Fermi level (methods run: r²SCAN+rVV10) used 2.1 vCPU-hours.", "A calculation may also rest on runs that weren't added for it."]}}